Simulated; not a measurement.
{"material": "amorphous Si₆₆Mg₃₄ oxide", "family": "silicate, aluminate and oxynitride glasses", "design": {"Al": 0, "Mg": 34, "Sr": 0, "La": 0, "Y": 0, "Sc": 0, "Ta": 0, "Ti": 0, "nitrogen": 0}, "nominal_atomic_percent": {"Si": 24.81, "Mg": 12.78, "O": 62.41}, "method": "One small cell of this glass, which a learned potential quenched from the melt. r²SCAN in the DFT code relaxed the atoms without spin, in a cell whose volume the potential had set, and HSE06 was run on the result. A gap lies between a cell's highest filled and lowest empty levels at Γ, so tail and defect states count. The formation energy is from the elements' crystals and O₂ and N₂ molecules, with no correction. The quench is many orders of magnitude faster than any real melt's, and the glass has no hydrogen or pores, so a deposited film may be denser or lighter. This composition may crystallise or unmix when it is really melted.", "check_against_measurements": "None of these values has been checked against measurements.", "atoms_in_the_cell": {"Mg": 10, "O": 50, "Si": 20}, "shows_crystalline_order": false, "formation_energy_ev_per_atom": -2.902, "r2scan_gap_ev": 4.387, "hse06_gap_ev": 5.497, "relaxation": {"converged": true, "steps": 9, "energy_change_ev": -0.112, "largest_force_left_ev_per_angstrom": 0.061}, "structure_from_the_learned_potential": {"cubic_cell_side_angstrom": 10.307, "positions_angstrom": {"Mg": [[9.398, 9.309, 1.258], [8.174, 8.697, 6.39], [9.833, 7.935, 8.953], [9.847, 1.417, 2.775], [1.427, 5.975, 1.351], [1.42, 5.426, 8.758], [3.498, 4.051, 3.429], [9.596, 1.627, 9.769], [0.447, 0.742, 6.791], [3.951, 5.087, 6.158]], "O": [[10.128, 6.263, 7.915], [8.176, 6.602, 6.058], [0.335, 1.965, 5.409], [8.32, 0.624, 1.722], [7.593, 6.053, 0.387], [9.446, 4.318, 6.283], [10.061, 9.139, 6.842], [4.291, 0.662, 5.544], [7.904, 8.109, 8.423], [10.015, 7.311, 0.609], [3.152, 5.78, 7.808], [4.024, 3.285, 5.312], [5.854, 1.635, 1.292], [1.926, 7.665, 3.029], [8.079, 2.079, 5.967], [6.227, 9.574, 2.525], [2.81, 10.142, 3.42], [8.149, 2.202, 8.643], [6.471, 7.317, 4.042], [3.221, 2.233, 7.528], [5.677, 5.793, 6.091], [6.663, 9.879, 10.216], [2.731, 6.231, 10.227], [7.555, 3.492, 1.959], [0.292, 2.172, 1.114], [4.95, 3.948, 2.232], [2.308, 9.02, 0.816], [3.726, 8.317, 4.915], [1.483, 7.349, 5.736], [3.073, 0.267, 9.188], [0.858, 1.511, 8.508], [1.967, 4.118, 2.121], [9.228, 5.509, 2.424], [3.083, 5.707, 4.448], [3.985, 8.141, 9.109], [1.563, 8.461, 8.438], [9.251, 3.193, 3.812], [6.251, 3.826, 10.126], [2.556, 2.714, 10.122], [2.059, 9.858, 6.126], [7.381, 4.901, 4.232], [7.724, 5.09, 8.242], [5.409, 6.057, 9.256], [0.637, 4.553, 10.288], [7.336, 0.057, 7.571], [8.05, 9.312, 4.56], [8.19, 7.962, 2.184], [5.775, 2.161, 7.121], [0.446, 9.904, 2.469], [9.225, 9.877, 9.645]], "Si": [[4.349, 2.106, 6.342], [8.308, 4.313, 3.084], [7.32, 1.726, 7.382], [6.829, 6.147, 5.122], [2.747, 9.053, 9.535], [2.585, 7.202, 4.504], [7.704, 9.588, 9.005], [3.276, 9.883, 4.967], [9.377, 2.923, 5.46], [2.432, 1.719, 8.846], [8.865, 5.557, 7.186], [6.045, 3.263, 1.344], [7.218, 8.611, 3.414], [6.76, 0.321, 1.384], [8.721, 6.638, 1.35], [1.372, 3.352, 0.805], [1.245, 8.55, 6.774], [3.873, 6.491, 9.106], [1.89, 9.231, 2.398], [6.756, 5.24, 9.535]]}}, "structure_relaxed_by_dft": {"cubic_cell_side_angstrom": 10.307, "positions_angstrom": {"Mg": [[9.376, 9.288, 1.288], [8.161, 8.696, 6.412], [9.832, 7.931, 8.987], [9.792, 1.461, 2.659], [1.398, 5.962, 1.307], [1.405, 5.437, 8.736], [3.462, 4.045, 3.416], [9.675, 1.585, 9.699], [0.386, 0.85, 6.658], [3.928, 5.105, 6.162]], "O": [[10.087, 6.274, 7.928], [8.13, 6.602, 6.056], [0.636, 2.231, 5.386], [8.277, 0.579, 1.753], [7.577, 6.033, 0.39], [9.411, 4.335, 6.312], [10.051, 9.217, 6.818], [4.338, 0.684, 5.495], [7.924, 8.079, 8.434], [9.999, 7.253, 0.673], [3.131, 5.788, 7.807], [4.076, 3.323, 5.306], [5.807, 1.593, 1.275], [1.924, 7.704, 3.041], [8.526, 1.846, 6.145], [6.167, 9.546, 2.548], [2.806, 10.188, 3.408], [8.136, 2.166, 8.728], [6.44, 7.235, 3.997], [3.397, 2.22, 7.549], [5.612, 5.883, 6.144], [6.677, 9.813, 10.248], [2.689, 6.267, 10.209], [7.485, 3.433, 2.016], [0.312, 2.166, 1.048], [4.881, 3.916, 2.193], [2.3, 9.041, 0.814], [3.725, 8.351, 4.906], [1.496, 7.413, 5.765], [3.106, 0.276, 9.21], [0.926, 1.522, 8.404], [1.932, 4.118, 2.096], [9.094, 5.481, 2.498], [3.052, 5.733, 4.456], [3.997, 8.144, 9.091], [1.545, 8.516, 8.441], [9.187, 3.145, 3.851], [6.239, 3.8, 10.141], [2.561, 2.754, 10.061], [2.062, 9.932, 6.106], [7.266, 4.797, 4.336], [7.685, 5.076, 8.242], [5.372, 6.023, 9.261], [0.623, 4.546, 10.252], [7.346, 0.016, 7.602], [7.958, 9.271, 4.583], [8.152, 7.96, 2.183], [5.977, 2.194, 6.915], [0.437, 9.93, 2.463], [9.237, 9.849, 9.664]], "Si": [[4.46, 2.126, 6.299], [8.198, 4.266, 3.153], [7.443, 1.676, 7.401], [6.769, 6.127, 5.145], [2.762, 9.063, 9.536], [2.58, 7.235, 4.516], [7.71, 9.548, 9.036], [3.294, 9.92, 4.95], [9.543, 2.963, 5.473], [2.49, 1.724, 8.805], [8.817, 5.581, 7.198], [5.99, 3.22, 1.343], [7.157, 8.572, 3.422], [6.722, 0.283, 1.401], [8.671, 6.606, 1.393], [1.379, 3.363, 0.762], [1.24, 8.644, 6.775], [3.85, 6.495, 9.105], [1.887, 9.266, 2.398], [6.728, 5.218, 9.551]]}}, "run_times": ["a learned potential's quench at 7 K/ps in LAMMPS, 4 melts to a run, 4 runs (399 atoms): 4,050 to 5,088 s each on 4 vCPUs (AMD EPYC).", "a learned potential's quench of 6 small cells in LAMMPS (80 atoms): 322 s on 4 vCPUs (AMD EPYC).", "r²SCAN relaxation, 6 runs (80 to 82 atoms): 25 to 55 s each on 16 vCPUs (AMD EPYC, Intel Xeon).", "r²SCAN single point, 6 runs (80 to 82 atoms): 6 to 15 s each on 16 vCPUs (AMD EPYC, Intel Xeon).", "HSE06 single point, 6 runs (80 to 82 atoms): 13 to 23 s each on 16 vCPUs (AMD EPYC, Intel Xeon)."]}